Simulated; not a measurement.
{"formula": "Cs3Ac(PO4)2", "space_group": "P2_1/m", "property": "Bader charges", "method": {"name": "r²SCAN, with Bader's analysis of the density", "program": "our DFT code", "known_error": "In our tests on over 100 crystals, our DFT code's and VASP's mean charges of an element differed by 0.01 e in the median, and by about 0.3 e at most, in perchlorates, where our DFT code's match a calculation with all the electrons."}, "notes": ["A Bader charge is not an oxidation state: in a salt it's usually smaller, and in an alloy it also counts how the atoms share the space.", "Our own script averages the atoms' charges, and gives any maximum of the density on a bond between two like atoms of a non-metal or metalloid to those atoms.", "The values leave out spin–orbit coupling.", "The remaining notes are on the crystal's structure and ground state.", "The gap in r²SCAN is typically 20 to 30% too narrow, by our tests."], "structure": {"cell": {"a": 8.227, "b": 5.981, "c": 10.183, "beta": 90.5}, "sites": [["Cs", "2e", 0.0012, 0.25, 0.3075], ["Cs", "2e", 0.135, 0.25, 0.9101], ["Cs", "2e", 0.7124, 0.25, 0.5804], ["Ac", "2e", 0.4972, 0.25, 0.2085], ["P", "2e", 0.2831, 0.25, 0.5913], ["P", "2e", 0.6813, 0.25, 0.9271], ["O", "2e", 0.0968, 0.25, 0.5948], ["O", "2e", 0.3439, 0.25, 0.4472], ["O", "2e", 0.4959, 0.25, 0.948], ["O", "2e", 0.7623, 0.25, 0.0655], ["O", "4f", 0.2675, 0.5378, 0.1496], ["O", "4f", 0.3489, 0.0393, 0.6641]], "relaxed_in": "r²SCAN", "starting_structure": "a guess, made by putting other elements into another crystal's structure, and relaxing or resizing it with learned potentials"}, "values": {"mean_charges_e": {"Cs": 0.87, "Ac": 2.41, "P": 3.84, "O": -1.59}, "mean_basin_volumes_Å3": {"Cs": 31.6, "Ac": 21.9, "P": 2.8, "O": 16.0}}, "ground_state": {"method": "r²SCAN", "program": "our DFT code", "energy_above_hull_meV_per_atom": 0, "magnetic_order": "none"}, "run_times": {"this_property": ["Our DFT code, r²SCAN single point with Bader charges (28 atoms, 80 k-points): 17 s on 16 vCPUs (AMD EPYC)."]}}